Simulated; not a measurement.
{"property": "segregation of a dopant, solute or vacancy to a planar fault", "host": "SiC", "host_structure": "zinc-blende", "fault": "intrinsic stacking fault on (1 1 1)", "guest": "As on a site of C, at a charge of +1", "series": ["Guests on sites of C at the intrinsic stacking fault on (1 1 1) in zinc-blende SiC"], "definition": "A segregation energy is that of the cell with the guest at a site, less that with it at the reference, 12.9 Å from the fault's middle. A negative one means that the fault binds the guest. The cell has a uniform background of opposite charge, and no free carriers. The record is for this charge alone, which needn't be the stable one. The fault is polar: in r²SCAN an electron's potential energy steps by +0.244 eV across it, as the height rises towards the cation face. So a positive guest lies 0.244 eV higher anywhere below the fault, until free carriers screen the step. Its energies are shifted to count from the crystal on the other side, with the repeated cell's own field taken out. Every method takes r²SCAN's step, so they agree more than they otherwise would. ", "method": "r²SCAN in VASP 6.6.1, with plane waves and PAW, in a fixed periodic cell of 264 sites, in which the faults lie 28 Å apart and the guest 10.7 Å from its images. The learned potential PET-MAD, which knows no charge, relaxed 24 starts, with the guest or its neighbours pushed off each site. r²SCAN relaxed every atom, from each ideal site, shaken and without symmetry. It took the PAW files C, Si and As, and our own optimiser moved the atoms. Any Bader charges are critic2's, on VASP's grid, and any moments are within the PAW spheres. The plane waves had a cutoff of 500 eV, with Gaussian smearing of 0.01 eV, and energies are taken to zero width. The k-mesh was 2×2×1, shifted off Γ. Each final structure was run with and without spin, unless it had closed shells and a gap of over 0.4 eV, and the lower state kept. HSE06 and PBEsol repeated the main sites as single points on r²SCAN's structures, at 500 and 500 eV. The structures were scaled by 1.001 for PBEsol, which brings the pure host to that functional's own volume. HSE06 began from r²SCAN's spin, at the one k-point (¼, ¼, ¼) and with a coarser grid for the orbitals, and its energies add r²SCAN's change from those to its own mesh and grid. There is no spin–orbit coupling, and no vibration or temperature. Neighbours are listed out to 2.30 Å, or to 1.22 times the nearest one's distance if that is more. The clean fault's and the perfect crystal's values are from smaller cells, with their own meshes and cutoffs. VASP's warning BRMIX is harmless where it comes from starting a charged cell with neutral atoms' densities.", "known_errors": "No segregation energy has been checked against a measurement. Wider or longer cells moved ten guests' energies by 0.003 eV (3%) on average, and at most by 0.019. A search with about three times the starts, and harder shakes, changed one of 32 cases drawn at random by over 0.01 eV: an interstitial H, by 0.08. None of those guests had a lone pair. Any checks and tests that are quoted were made in another program, our DFT code, on like cells. On 33 cases in semiconductors, the two programs' segregation energies differed on average by 0.005 eV (2%) in r²SCAN and 0.004 (2%) in HSE06, and at most by 0.04 of 1.5 eV.", "segregation_energy_on_the_site_nearest_the_fault's_middle_eV": {"r2SCAN": 0.135, "HSE06": 0.146, "PBEsol": 0.129}, "agreement": "The methods agree on the sign. They span 0.017, or 12% of their mean size.", "lowest_site_near_the_fault": {"height_ang": 4.72, "segregation_energy_eV": {"r2SCAN": -0.044, "HSE06": -0.051, "PBEsol": -0.042}}, "sites": [{"height_ang": -0.32, "segregation_energy_eV": {"r2SCAN": 0.135, "HSE06": 0.146, "PBEsol": 0.129}, "r2SCAN": {"without_the_guest": {"stacking": "hexagonal", "neighbours_ang": "3 Si at 1.886, 1 Si at 1.891"}, "neighbours_ang": "3 Si at 2.196, 1 Si at 2.202", "move_off_the_site_ang": 0.02, "bader_charge_e": -1.9, "gap_on_a_mesh_that_misses_the_band_edges_eV": 2.14}}, {"height_ang": 2.21, "segregation_energy_eV": {"r2SCAN": -0.021, "HSE06": -0.019, "PBEsol": -0.022}, "r2SCAN": {"without_the_guest": {"stacking": "hexagonal", "neighbours_ang": "3 Si at 1.885, 1 Si at 1.891"}, "neighbours_ang": "3 Si at 2.193, 1 Si at 2.213", "move_off_the_site_ang": 0.02, "bader_charge_e": -1.9, "gap_on_a_mesh_that_misses_the_band_edges_eV": 2.17}}, {"height_ang": -2.84, "segregation_energy_eV": {"r2SCAN": 0.239}, "r2SCAN": {"without_the_guest": {"stacking": "cubic", "neighbours_ang": "4 Si at 1.887"}, "neighbours_ang": "4 Si at 2.195", "move_off_the_site_ang": 0.02, "bader_charge_e": -1.9, "gap_on_a_mesh_that_misses_the_band_edges_eV": 1.97}}, {"height_ang": 4.72, "segregation_energy_eV": {"r2SCAN": -0.044, "HSE06": -0.051, "PBEsol": -0.042}, "r2SCAN": {"without_the_guest": {"stacking": "cubic", "neighbours_ang": "4 Si at 1.885"}, "neighbours_ang": "3 Si at 2.192, 1 Si at 2.204", "move_off_the_site_ang": 0.02, "bader_charge_e": -1.9, "gap_on_a_mesh_that_misses_the_band_edges_eV": 2.09}}, {"height_ang": 12.26, "segregation_energy_eV": {"r2SCAN": -0.001}, "r2SCAN": {"without_the_guest": {"stacking": "cubic", "neighbours_ang": "4 Si at 1.885"}, "neighbours_ang": "3 Si at 2.191, 1 Si at 2.198", "move_off_the_site_ang": 0.01, "bader_charge_e": -1.9, "gap_on_a_mesh_that_misses_the_band_edges_eV": 1.79}}, {"height_ang": -12.89, "role": "the reference", "stands_at_eV": 0.244, "r2SCAN": {"without_the_guest": {"stacking": "cubic", "neighbours_ang": "4 Si at 1.885"}, "neighbours_ang": "3 Si at 2.192, 1 Si at 2.198", "move_off_the_site_ang": 0.01, "bader_charge_e": -1.9, "gap_on_a_mesh_that_misses_the_band_edges_eV": 1.74}}], "clean_fault_r2SCAN": {"energy_mJ_per_m2": 17.3, "expansion_along_the_normal_ang": 0.017, "volume_for_each_site_ang3": 10.32}, "perfect_crystal_r2SCAN": {"space_group": "F-43m (216)", "unstrained_cell_to_which_the_indices_refer": {"a_ang": 4.354, "b_ang": 4.354, "c_ang": 4.354, "alpha": 90.0, "beta": 90.0, "gamma": 90.0}, "bulk_modulus_at_fixed_shape_and_sites_GPa": 228, "unstrained_gap_on_its_own_denser_mesh_eV": 1.73}, "structures_r2SCAN": {"about": "The atoms are those nearest the guest, in Å from it, with z along the fault's normal.", "cell_ang": [[9.236, -5.333, 0.0], [0.0, 10.665, 0.0], [0.0, 0.0, 27.668]], "at_a_height_of_-0.32_ang": ["As 0.000 0.000 0.000", "Si 1.785 1.031 0.758", "Si 0.000 -2.061 0.758", "Si -1.785 1.031 0.758", "Si 0.000 0.000 -2.202", "C 3.139 0.007 0.017", "C 1.564 -2.722 0.017", "C 1.575 2.716 0.017", "C -1.564 -2.722 0.017", "C -3.140 0.007 0.017", "C -1.576 2.716 0.017", "C 1.572 0.908 -2.578", "C 0.000 -1.815 -2.578", "C -1.573 0.908 -2.578", "C 1.574 0.909 2.599", "C 0.000 -1.817 2.599", "C -1.574 0.909 2.599", "Si 0.000 0.000 3.176"], "at_the_reference": ["As 0.000 0.000 0.000", "Si 1.786 -1.031 0.743", "Si -1.786 -1.031 0.743", "Si 0.000 2.062 0.743", "Si 0.000 0.000 -2.198", "C 1.568 2.722 0.007", "C 3.141 -0.002 0.007", "C -1.573 -2.719 0.007", "C 1.573 -2.719 0.007", "C -3.141 -0.003 0.007", "C -1.568 2.721 0.007", "C -1.572 0.908 -2.571", "C 1.573 0.908 -2.571", "C 0.000 -1.816 -2.571", "C -1.573 -0.908 2.582", "C 1.573 -0.908 2.582", "C 0.000 1.817 2.582"]}, "run_times": ["r²SCAN relaxation of the perfect crystal, in VASP (2 atoms): 102 s on 16 vCPUs (AMD EPYC).", "r²SCAN relaxation of a fault, with single points of it and of the perfect crystal, in VASP, 2 runs (22 to 40 atoms): 481 to 1,114 s each on 32 vCPUs (AMD EPYC).", "a search of a guest's sites and forms on the learned potential PET-MAD (264 atoms): 251 s on 16 vCPUs (AMD EPYC).", "r²SCAN runs of the wide cell without a guest, in VASP, 2 runs (264 atoms): 831 to 3,918 s each on 32 vCPUs (AMD EPYC, Intel Xeon).", "r²SCAN relaxation and single point of a guest at one site, in VASP, 6 runs (264 atoms): 3,982 to 5,932 s each on 32 vCPUs (AMD EPYC).", "HSE06 single points on r²SCAN's structures, in VASP, 4 runs (264 atoms): 1,931 to 2,503 s each on 32 vCPUs (AMD EPYC, Intel Xeon).", "PBEsol search for the perfect crystal's volume, in VASP (2 atoms): 15 s on 16 vCPUs (AMD EPYC).", "PBEsol single points on r²SCAN's structures, in VASP, 4 runs (264 atoms): 313 to 555 s each on 32 vCPUs (AMD EPYC)."]}